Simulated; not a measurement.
{"formula": "Rb2Li2GeS4", "space_group": "C2/c", "property": "band gap", "method": {"name": "HSE06, without phonons or spin–orbit coupling, but for the values that name the coupling", "program": "dft", "known_error": "In our tests on 150 semiconductors to which it gave 1 to 4 eV, HSE06 missed the measured gap by 0.3 eV on average, and was up to about 1 eV too narrow in ionic ones."}, "notes": ["Coordinates of k are in the reciprocal axes of the conventional cell."], "structure": {"cell": {"a": 7.308, "b": 22.688, "c": 5.811, "beta": 113.42}, "sites": [["Rb", "4e", 0, 0.063, 0.25], ["Rb", "4e", 0, 0.8034, 0.25], ["Li", "4e", 0, 0.3674, 0.25], ["Li", "4e", 0, 0.4942, 0.25], ["Ge", "4e", 0, 0.6255, 0.25], ["S", "8f", 0.1887, 0.4345, 0.0716], ["S", "8f", 0.1971, 0.3216, 0.6332]], "relaxed_in": "r²SCAN+rVV10", "starting_structure": "a guess, made by putting other elements into another crystal's structure, and relaxing or resizing it with learned potentials"}, "values": {"band_gap_eV": 3.83, "gap_type": "direct", "valence_top_at": "Γ", "conduction_bottom_at": "Γ", "least_direct_gap_eV": 3.83, "band_gap_with_spin_orbit_eV": 3.83}, "ground_state": {"method": "r²SCAN+rVV10", "program": "dft", "energy_above_hull_meV_per_atom": 0, "band_gap_eV": 3.12, "magnetic_order": "none"}, "notes_on_the_results": {"notes": ["The valence bands are as high at the zone-boundary point k = (0, 1, 0), to within 0.01 eV.", "Spin–orbit coupling doesn't change the gap in r²SCAN on this structure, and so is taken not to change HSE06's."]}, "run_times": {"this_property": ["HSE06 single point with band energies (18 atoms, 15 k-points, bands at 7 k-points): 24 s on 16 vCPUs (Intel Xeon).", "r²SCAN single point (18 atoms, 32 k-points): 12 s on 4 vCPUs (Intel Xeon).", "r²SCAN single point (18 atoms, 105 k-points): 20 s on 16 vCPUs (Intel Xeon).", "r²SCAN single point with band energies (18 atoms, 32 k-points, bands at 61 k-points): 13 s on 16 vCPUs (Intel Xeon).", "r²SCAN single point with band energies (18 atoms, 32 k-points, bands at 11 k-points): 21 s on 4 vCPUs (Intel Xeon).", "r²SCAN+SOC single point with band energies (18 atoms, 32 k-points, with a search for the band edges over many further k-points): 38 s on 16 vCPUs (Intel Xeon).", "Together these used 28 vCPU-minutes.", "Of these, the runs added for a study of the band edges with spin–orbit coupling (methods run: r²SCAN, r²SCAN+SOC) used 21 vCPU-minutes.", "A calculation may also rest on runs that weren't added for it."]}}